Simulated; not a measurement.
{"series": "Pairs of a vacancy of Si with a defect on a site of N in orthorhombic Si2N2O, at the charge +1", "what_changes": "the partner", "about": "These values are gathered from the members' own records, and the series may have further members that aren't given here. A pair of members is compared in the methods that have both. The methods disagree on it if two put it in opposite orders, each by more than any stated margin, and it's otherwise too close to tell if one is within that margin. Signs are counted likewise. A percentage is null where the mean size is within the margin. Agreement between methods doesn't show that they're right.", "quantities": [{"quantity": "the relaxation volume with the Fermi level tied to the conduction band's edge, in Å³", "methods_and_checks": ["Plane-wave PAW DFT, from supercells' stresses, with each method on its own lattice. Against measurements, and as a share of their mean size, HSE06 missed the volumes of 12 dopants in Si, Ge, GaAs and diamond by 20% on average, the pressure shifts of 16 levels in Si, Ge, GaAs and InP by 19%, and the traceless dipoles of 6 defects in Si and diamond by 26%, with every clear sign right. Most of those levels' shifts are largely the band's own. No other host was checked, and so no oxide or nitride."], "members": [{"member": "O on a site of N", "HSE06": -1.5, "DD-r²SCAN": -1.3, "r²SCAN": -1.1}, {"member": "a vacancy of N", "HSE06": -7.4, "DD-r²SCAN": -7.0, "r²SCAN": -6.7}], "agreement": {"margin": 0.7, "all methods": {"on_each_member's_sign": {"agree": 2, "disagree": 0}, "on_each_pair's_order": {"agree": 1, "disagree": 0}}, "DD-r²SCAN against HSE06": {"on_each_member's_sign": {"agree": 2, "disagree": 0}, "on_each_pair's_order": {"agree": 1, "disagree": 0}, "mean_difference": 0.3, "mean_absolute_difference_as_percent_of_the_mean_size": 6.7, "mean_absolute_difference_in_changes_between_members_as_percent_of_their_mean_size": 3.4}, "r²SCAN against HSE06": {"on_each_member's_sign": {"agree": 2, "disagree": 0}, "on_each_pair's_order": {"agree": 1, "disagree": 0}, "mean_difference": 0.55, "mean_absolute_difference_as_percent_of_the_mean_size": 12.4, "mean_absolute_difference_in_changes_between_members_as_percent_of_their_mean_size": 5.1}}}]}